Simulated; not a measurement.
{"material": "amorphous Sb₂₄S₇₆", "family": "chalcogenide glasses", "design": {"Ge": 0, "As": 0, "Sb": 24, "Si": 0, "Ga": 0, "chalcogens": {"S": 100}}, "nominal_atomic_percent": {"Sb": 24, "S": 76.0}, "method": "One small cell of this glass. Two learned potentials were used, both NEPs fitted to r²SCAN-D3. The second is the first, fitted further with 1,739 structures of Sb with S, Se or Te. The second quenched this cell from the melt, at the density of its own larger glasses. The first's quench, which is also among the runs, only gave the glass's own record its density. r²SCAN-D3 in the DFT code relaxed the atoms without spin, with the volume held, and HSE06 was run on the result. A gap lies between a cell's highest filled and lowest empty levels at Γ. The gap without tail states leaves about four orbitals per hundred atoms out of each band. The formation energy is from the elements' crystals, with no correction. The quench is many orders of magnitude faster than any real melt's, and the glass has no hydrogen or pores, so a deposited film may be denser or lighter. This composition may crystallise or unmix when it is really melted. The potentials' structures are approximate, which can leave the gaps a little too narrow, and the second's haven't been compared with measurements. No glass with Sb and without Ge was compared with measurements.", "check_against_measurements": "None of these values has been checked against measurements.", "atoms_in_the_cell": {"S": 62, "Sb": 20}, "shows_crystalline_order": false, "formation_energy_ev_per_atom": -0.07, "r2scan_gap_ev": null, "r2scan_gap_without_tail_states_ev": 1.663, "hse06_gap_ev": null, "hse06_gap_without_tail_states_ev": 2.23, "relaxation": {"converged": true, "largest_force_left_ev_per_angstrom": 0.021}, "structure_from_the_learned_potential": {"cubic_cell_side_angstrom": 13.197, "positions_angstrom": {"S": [[8.995, 4.058, 9.87], [9.316, 9.177, 10.438], [4.348, 10.282, 0.073], [2.822, 2.483, 0.78], [8.695, 12.73, 12.298], [7.339, 3.437, 5.013], [10.148, 9.698, 0.473], [6.804, 12.071, 11.962], [9.565, 3.615, 0.31], [2.161, 12.636, 12.242], [0.688, 0.769, 12.035], [8.051, 4.233, 8.056], [9.668, 7.736, 3.34], [4.941, 11.734, 9.465], [1.808, 7.949, 12.485], [6.004, 2.032, 9.271], [1.185, 2.645, 12.815], [5.841, 8.21, 2.803], [3.185, 0.486, 7.628], [9.031, 11.878, 7.469], [9.703, 0.507, 2.426], [1.478, 6.042, 2.052], [6.739, 11.585, 2.499], [9.076, 0.878, 10.806], [8.094, 6.716, 0.444], [5.598, 0.437, 12.52], [6.353, 0.305, 5.806], [7.134, 6.124, 11.927], [2.084, 9.21, 6.384], [3.648, 4.971, 11.263], [10.793, 11.503, 6.5], [2.58, 8.363, 4.611], [0.507, 10.457, 6.003], [1.951, 4.832, 5.737], [12.054, 4.644, 6.1], [10.886, 4.67, 12.407], [12.226, 2.915, 2.528], [4.818, 8.245, 10.376], [9.926, 7.11, 6.974], [0.251, 12.752, 1.798], [8.032, 9.698, 5.241], [8.013, 3.88, 3.149], [10.625, 10.693, 10.319], [4.038, 11.852, 7.607], [4.567, 4.969, 3.308], [10.404, 7.477, 10.59], [7.791, 10.267, 7.199], [7.989, 1.505, 5.446], [5.477, 1.429, 2.516], [12.863, 12.61, 3.74], [13.118, 9.064, 2.195], [10.787, 6.315, 2.451], [10.195, 5.441, 5.826], [3.75, 4.615, 6.645], [0.98, 2.589, 8.542], [6.231, 6.738, 6.144], [1.455, 7.186, 9.174], [4.431, 6.511, 7.065], [13.176, 12.219, 9.203], [3.126, 10.369, 1.704], [3.087, 12.768, 4.301], [10.955, 1.663, 7.886]], "Sb": [[0.369, 7.32, 3.842], [5.93, 3.697, 1.739], [6.649, 9.662, 0.995], [4.725, 6.859, 12.399], [10.877, 9.86, 2.796], [7.728, 6.696, 8.16], [11.1, 1.645, 0.752], [2.808, 12.914, 1.792], [2.27, 4.061, 3.243], [11.26, 1.339, 4.131], [12.021, 3.761, 8.502], [4.473, 1.543, 4.759], [4.176, 0.773, 10.332], [10.526, 7.184, 13.173], [7.358, 2.657, 11.221], [5.749, 10.174, 4.262], [0.008, 0.638, 7.371], [12.177, 10.214, 8.178], [2.5, 9.087, 10.383], [1.344, 5.844, 11.241]]}}, "structure_relaxed_by_dft": {"cubic_cell_side_angstrom": 13.197, "positions_angstrom": {"S": [[8.752, 4.073, 9.709], [9.502, 9.24, 10.29], [4.023, 9.962, 13.194], [3.005, 1.997, 0.556], [8.357, 12.726, 12.407], [7.373, 3.417, 5.103], [10.485, 9.513, 0.445], [6.68, 11.862, 11.583], [9.568, 3.522, 0.159], [1.211, 12.225, 12.59], [1.012, 0.771, 11.529], [7.405, 4.573, 8.242], [9.927, 7.681, 3.496], [4.204, 11.666, 9.103], [1.628, 7.557, 12.409], [6.29, 1.531, 9.043], [1.159, 2.252, 12.957], [5.986, 8.358, 2.64], [3.141, 0.805, 7.144], [8.919, 11.981, 7.405], [9.787, 0.631, 2.42], [1.541, 6.068, 2.264], [6.727, 11.633, 2.006], [9.201, 0.688, 10.934], [7.869, 6.512, 0.425], [5.094, 13.08, 12.118], [6.461, 0.129, 5.301], [6.993, 6.166, 11.779], [2.425, 8.958, 6.595], [3.758, 4.688, 11.481], [10.779, 11.695, 6.614], [2.853, 8.25, 4.707], [1.853, 10.874, 6.536], [2.151, 4.547, 5.764], [12.082, 4.884, 6.545], [10.93, 4.681, 12.36], [12.283, 3.084, 2.599], [4.56, 8.209, 10.36], [9.719, 7.178, 6.909], [0.051, 12.734, 2.158], [7.992, 9.815, 5.027], [8.204, 3.99, 3.301], [10.879, 10.761, 10.348], [3.763, 12.11, 7.127], [4.888, 5.14, 3.486], [10.347, 7.44, 10.698], [7.842, 10.245, 7.007], [7.956, 1.566, 5.719], [5.621, 1.666, 2.141], [12.928, 13.018, 4.156], [0.089, 9.364, 2.822], [10.923, 6.354, 2.337], [10.119, 5.298, 6.136], [3.903, 4.44, 6.843], [0.901, 2.842, 8.837], [6.005, 7.045, 6.332], [1.428, 6.52, 9.101], [4.392, 6.338, 7.435], [0.256, 12.412, 9.177], [3.218, 10.462, 1.757], [3.148, 13.069, 3.997], [10.836, 1.826, 8.296]], "Sb": [[0.568, 7.358, 4.101], [6.231, 3.994, 1.78], [6.541, 9.642, 0.634], [4.607, 6.826, 12.393], [10.884, 9.877, 2.82], [7.606, 7.006, 8.257], [11.267, 1.739, 0.808], [2.488, 12.889, 1.597], [2.665, 4.154, 3.334], [11.156, 1.617, 4.19], [11.861, 3.951, 8.867], [4.725, 1.686, 4.431], [4.156, 0.862, 9.977], [10.255, 7.056, 0.016], [7.433, 2.439, 11.053], [5.792, 10.429, 3.932], [13.051, 1.025, 7.544], [12.242, 10.487, 8.323], [2.13, 8.601, 10.232], [1.396, 5.352, 11.263]]}}, "notes_on_the_results": {"why_null": "Values of r2scan_gap_ev and hse06_gap_ev that aren't known to be sound are left out."}, "run_times": ["the first learned potential's quench at 0.5 K/ps in LAMMPS, 4 melts to a run, 4 runs (400 atoms): 8,024 to 8,040 s each on 4 vCPUs (AMD EPYC).", "the second learned potential's quench at 0.5 K/ps in LAMMPS, 16 melts to a run: 7,956 s on 16 vCPUs (AMD EPYC).", "the second learned potential's quench of small cells in LAMMPS, 6 cells to a run: 121 s on 8 vCPUs (AMD EPYC).", "r²SCAN-D3 relaxation of the atoms in the DFT code, 6 cells to a run: 632 s on 16 vCPUs (Intel Xeon).", "HSE06 single point, 6 cells to a run: 184 s on 16 vCPUs (Intel Xeon).", "r²SCAN-D3 single point, 6 cells to a run: 61 s on 16 vCPUs (Intel Xeon)."]}